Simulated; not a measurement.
{"material": "R-3m BaGeF₆(11-20) on Fm-3m GeTe(111)", "family": "junctions of semiconductors and insulators", "design": {"substrate": "GeTe Fm-3m", "film": "BaGeF6", "fit": 1}, "method": "One abrupt interface between two stoichiometric slabs in vacuum, at 0 K, with the film strained to the substrate. Indices are on the axes of each space group's standard setting. Each crystal was relaxed beforehand in r²SCAN+rVV10 in VASP. The learned potential PET-MAD ranked its faces and endings, and with D3 chose the arrangement, and but for magnetic metals and some other magnets set the film's thinning and inner displacements and each slab's far face, which DFT holds as they are. r²SCAN+rVV10 in our DFT code (PAW, 480 eV, dipole correction) relaxed up to 6 Å on each side of the interface, and the same atoms of each slab alone, for up to three pairs of endings. The values are those of the pair with the highest work of separation less the cost of its two cuts, which is the potential's less what the bare slabs gain in DFT. Band edges are those of the unstrained bulk crystals in HSE06, plus any spin–orbit shift from r²SCAN in VASP, lined up by the atoms' potentials in each slab's middle, and followed to the interface along any field there.", "check_against_measurements": {"summary": "The valence offsets were compared with published measurements on 103 pairs, whatever face was measured, and the conduction offsets on 40, many of them derived from measured gaps. They were 0.91 and 0.93 eV off (root mean square). Half of the valence offsets were within 0.38 eV, but 19 missed by over 1 eV, and the worst by 3.9 eV. Sorted afterwards, those with a face that is said to be made neutral by a partly filled plane, or with a warning of a field, did no better than predicting no change, and those with a gap of over 6 eV were about 1.2 eV off. The work and the dipole are unchecked. About a fifth of the library was added after this comparison: most of its magnets, ordered alloys and semimetals, every crystal of over 24 atoms, and those with Pr, Nd or a noble gas.", "properties": {"valence offset": {"bar": "missed, with a mean error in a change of 0.92 eV, against a bar of 0.35 and 1.76 for predicting no change", "least_change_taken_as_resolved": "0.95 eV"}, "conduction offset": {"bar": "missed, with a mean error in a change of 0.70 eV, against a bar of 0.35 and 1.42 for predicting no change", "least_change_taken_as_resolved": "0.95 eV"}}}, "known_limit": "Our DFT code often warns that a k-mesh, which is shifted off Γ, lacks the crystal's symmetry. For 107 bulk crystals with that warning, the HSE06 gaps were within 0.1 eV of VASP's. Its effect on the slabs is untested.", "warnings": ["Spin–orbit coupling may close or invert GeTe's gap, which these edges don't allow for, so they may be out by a few tenths of an eV.", "Nothing tests how far the two crystals would react in time, or whether this interface could be grown. Other faces, endings or oxygen contents can give very different values."], "caution": "Some of these results are doubtful; see the notes after them.", "substrate": {"formula": "GeTe", "space_group": "Fm-3m", "lattice_lengths_A": [5.945, 5.945, 5.945], "face": "(111)", "cells_in_the_ending": 2, "outer_planes_before_relaxing": "Ge, Te₂ at 1.7 Å", "on_the_relaxed_bare_face": "each element's outermost atom lies at a depth of 0.0 Å for Ge and 1.3 Å for Te", "hse06_gap_eV": 0.28, "r2scan_rvv10_gap_without_spin_orbit_coupling_eV": 0.12, "spin_orbit_coupling_included": true, "bare_ionisation_energy_eV": 4.43, "bare_electron_affinity_eV": 4.15}, "film": {"formula": "BaGeF6", "space_group": "R-3m", "lattice_lengths_A": [7.271, 7.271, 7.058], "face": "(11-20)", "cells_in_the_ending": 1, "outer_planes_before_relaxing": "F₂, BaGeF₂ at 1.3 Å, F₂ at 2.5 Å", "on_the_relaxed_bare_face": "each element's outermost atom lies at a depth of 0.0 Å for F, 1.2 Å for Ge and 1.3 Å for Ba", "note": "The lattice lengths are the unstrained crystal's, and the bare levels the strained film's.", "hse06_gap_eV": 8.56, "r2scan_rvv10_gap_without_spin_orbit_coupling_eV": 7.0, "spin_orbit_coupling_included": true, "bare_ionisation_energy_eV": 10.64, "bare_electron_affinity_eV": 2.09}, "fit": "3 cells of BaGeF₆(11-20) on 6 of GeTe(111), with [0001] along [1-21], in 91.8 Å² and 204 atoms; the film is strained by +3.2% and +0.1% in the plane and −0.5% along its normal", "values": {"valence_offset_eV": -6.23, "conduction_offset_eV": 2.04, "work_of_separation_J_per_m2": 0.23, "shortest_distance_across_A": 2.76, "interface_dipole_eV": -0.02, "alignment": "straddling (type I), with the lower conduction edge in GeTe and the higher valence edge in GeTe"}, "standard_errors": {}, "definitions": {"valence_offset_eV": "The film's valence edge less the substrate's.", "conduction_offset_eV": "The film's conduction edge less the substrate's.", "work_of_separation_J_per_m2": "The energy to part the interface into two relaxed slabs, with the film still strained.", "shortest_distance_across_A": "The shortest distance between an atom of the substrate and one of the film.", "interface_dipole_eV": "How far joining raises the film's levels against the substrate's, from where a common vacuum level puts them."}, "search": ["the learned potential PET-MAD, with D3's dispersion, relaxed 32 placings, and has a work of separation of 0.33 J/m² for this one", "GeTe(111) is made neutral by a partly filled outer plane, and ends, before relaxing and in 2 cells of its face, in Ge, Te₂ at 1.7 Å", "BaGeF₆ ends, before relaxing and in one cell of its face, in F₂, BaGeF₂ at 1.3 Å, F₂ at 2.5 Å"], "other_endings": [], "bonding": "shortest distance across 2.76 Å (F–Ge, the film's atom first); contacts within 1.17 times their covalent radii and 0.7 Å of both atoms' shortest: none", "structure": {"cell_A": [[0.0, 7.281, 0.0], [-12.611, 0.0, 0.0], [0.0, 0.0, 56.0]], "symbols": "Ge Te Te Ge Ge Te Te Ge Ge Te Te Ge Ge Te Te Ge Ge Te Te Ge Ge Te Te Ge Ge Te Te Ge Ge Te Te Ge Ge Te Te Ge Ge Te Te Ge Ge Te Te Ge Ge Te Te Ge Ge Te Te Ge Ge Te Te Ge Ge Te Te Ge Ge Te Te Ge Ge Te Te Ge Ge Te Te Ge Ge Te Te Ge Ge Te Te Ge Ge Te Te Ge F F Ba Ge F F F F F F Ba Ge F F F F F F Ba Ge F F F F F F Ba Ge F F F F F F Ba Ge F F F F F F Ba Ge F F F F F F Ba Ge F F F F F F Ba Ge F F F F F F Ba Ge F F F F F F Ba Ge F F F F F F Ba Ge F F F F F F Ba Ge F F F F F F Ba Ge F F F F F F Ba Ge F F F F F F Ba Ge F F F F", "substrate_atoms": 84, "positions_from_the_learned_potential_A": [[-6.29, 6.06, 6.69], [-8.39, 4.82, 8.07], [-6.3, 1.15, 8.08], [-8.4, 0.04, 9.62], [-6.3, 3.71, 10.14], [-6.3, 6.01, 11.69], [-8.4, 2.41, 11.6], [-6.31, 1.21, 13.37], [-4.2, 4.85, 13.37], [-8.41, 7.28, 15.09], [-6.31, 3.64, 15.09], [-8.41, 2.43, 16.8], [-6.31, 6.07, 16.8], [-6.31, 1.21, 18.52], [-4.2, 4.85, 18.52], [-6.31, 3.64, 20.23], [-8.41, 7.28, 20.23], [-8.41, 2.43, 21.95], [-6.31, 6.07, 21.95], [-8.41, 4.85, 23.67], [-6.31, 1.21, 23.67], [-6.31, 3.7, 25.34], [-8.41, 0.0, 25.41], [-6.3, 6.0, 26.88], [-8.43, 2.38, 27.39], [-8.51, 4.89, 28.86], [-6.32, 1.32, 28.98], [-6.32, 3.68, 30.29], [-2.09, 6.06, 6.69], [-4.19, 4.82, 8.07], [-2.1, 1.15, 8.08], [-4.2, 0.04, 9.62], [-2.1, 3.71, 10.14], [-2.1, 6.01, 11.69], [-4.2, 2.41, 11.6], [-2.1, 1.21, 13.37], [-0.0, 4.85, 13.37], [-4.2, 7.28, 15.09], [-2.1, 3.64, 15.09], [-4.2, 2.43, 16.8], [-2.1, 6.07, 16.8], [-2.1, 1.21, 18.52], [-0.0, 4.85, 18.52], [-2.1, 3.64, 20.23], [-4.2, 7.28, 20.23], [-4.2, 2.43, 21.95], [-2.1, 6.07, 21.95], [-4.2, 4.85, 23.67], [-2.1, 1.21, 23.67], [-2.11, 3.69, 25.33], [-4.21, 0.02, 25.43], [-2.11, 5.97, 26.92], [-4.19, 2.39, 27.42], [-4.1, 4.93, 28.94], [-2.09, 1.28, 28.93], [-2.05, 3.65, 30.28], [-10.49, 6.06, 6.69], [-12.6, 4.82, 8.07], [-10.5, 1.15, 8.08], [-12.6, 0.04, 9.62], [-10.5, 3.71, 10.14], [-10.51, 6.01, 11.69], [-12.61, 2.41, 11.6], [-10.51, 1.21, 13.37], [-8.41, 4.85, 13.37], [0.0, 7.28, 15.09], [-10.51, 3.64, 15.09], [0.0, 2.43, 16.8], [-10.51, 6.07, 16.8], [-10.51, 1.21, 18.52], [-8.41, 4.85, 18.52], [-10.51, 3.64, 20.23], [0.0, 7.28, 20.23], [0.0, 2.43, 21.95], [-10.51, 6.07, 21.95], [0.0, 4.85, 23.67], [-10.51, 1.21, 23.67], [-10.51, 3.68, 25.32], [-0.01, 0.02, 25.37], [-10.48, 6.0, 26.92], [-0.01, 2.35, 27.35], [-0.01, 4.88, 28.84], [-10.53, 1.21, 28.86], [-10.55, 3.65, 30.23], [-4.8, 2.75, 49.31], [-3.58, 0.39, 49.3], [-8.4, 0.35, 47.96], [-4.19, 1.57, 48.13], [-5.73, 0.57, 48.1], [-2.66, 2.56, 48.1], [-3.55, 0.47, 46.82], [-4.85, 2.67, 46.82], [-7.01, 0.24, 45.63], [-1.37, 2.92, 45.63], [-6.29, 2.79, 44.45], [-6.29, 6.43, 44.38], [-3.53, 2.93, 44.4], [-4.85, 0.23, 44.4], [-1.38, 2.92, 43.14], [-7.0, 0.23, 43.13], [-4.9, 2.66, 42.04], [-3.48, 0.5, 42.04], [-8.39, 0.36, 40.78], [-4.19, 1.58, 40.78], [-5.61, 0.47, 40.78], [-2.78, 2.7, 40.78], [-3.48, 0.5, 39.52], [-4.9, 2.66, 39.52], [-7.01, 0.24, 38.42], [-1.38, 2.92, 38.42], [-6.29, 2.79, 37.2], [-6.29, 6.43, 37.19], [-3.54, 2.94, 37.13], [-4.85, 0.23, 37.15], [-1.39, 2.91, 35.92], [-6.99, 0.25, 35.92], [-4.88, 2.67, 34.63], [-3.59, 0.45, 34.7], [-4.15, 5.21, 33.66], [-4.2, 1.53, 33.39], [-5.77, 0.59, 33.35], [-2.67, 2.53, 33.42], [-3.59, 0.35, 32.21], [-4.76, 2.71, 32.12], [-9.01, 5.17, 49.31], [-7.78, 2.82, 49.3], [-12.6, 2.78, 47.96], [-8.4, 3.99, 48.13], [-9.93, 3.0, 48.1], [-6.86, 4.99, 48.1], [-7.75, 2.9, 46.82], [-9.05, 5.1, 46.82], [-11.21, 2.67, 45.63], [-5.58, 5.35, 45.63], [-10.5, 5.22, 44.45], [-10.5, 1.58, 44.38], [-7.74, 5.36, 44.4], [-9.06, 2.66, 44.4], [-5.58, 5.35, 43.14], [-11.21, 2.66, 43.13], [-9.11, 5.09, 42.04], [-7.68, 2.92, 42.04], [-12.6, 2.79, 40.78], [-8.39, 4.01, 40.78], [-9.81, 2.89, 40.78], [-6.98, 5.12, 40.78], [-7.68, 2.92, 39.52], [-9.11, 5.09, 39.52], [-11.21, 2.66, 38.42], [-5.58, 5.35, 38.42], [-10.51, 5.22, 37.2], [-10.5, 1.58, 37.19], [-7.74, 5.37, 37.15], [-9.05, 2.65, 37.13], [-5.59, 5.35, 35.91], [-11.21, 2.67, 35.92], [-8.98, 5.11, 34.75], [-7.73, 2.86, 34.69], [-8.42, 0.34, 33.7], [-8.39, 4.0, 33.46], [-9.94, 3.05, 33.48], [-6.82, 4.91, 33.38], [-7.87, 2.81, 32.19], [-8.99, 5.19, 32.26], [-0.6, 0.32, 49.31], [-11.99, 5.24, 49.3], [-4.19, 5.21, 47.96], [-12.6, 6.42, 48.13], [-1.53, 5.43, 48.1], [-11.06, 0.13, 48.1], [-11.95, 5.32, 46.82], [-0.64, 0.24, 46.82], [-2.81, 5.1, 45.63], [-9.78, 0.49, 45.63], [-2.09, 0.36, 44.45], [-2.09, 4.01, 44.38], [-11.94, 0.5, 44.4], [-0.65, 5.09, 44.4], [-9.78, 0.5, 43.14], [-2.8, 5.09, 43.13], [-0.7, 0.24, 42.04], [-11.88, 5.35, 42.04], [-4.19, 5.22, 40.78], [-12.6, 6.43, 40.78], [-1.4, 5.32, 40.78], [-11.18, 0.27, 40.78], [-11.89, 5.35, 39.52], [-0.7, 0.23, 39.52], [-2.8, 5.09, 38.42], [-9.78, 0.5, 38.42], [-2.09, 0.36, 37.19], [-2.09, 4.01, 37.19], [-11.95, 0.51, 37.15], [-0.64, 5.08, 37.14], [-9.8, 0.48, 35.92], [-2.79, 5.1, 35.92], [-0.67, 0.26, 34.7], [-11.91, 5.37, 34.69], [-0.01, 2.8, 33.67], [-12.59, 6.46, 33.4], [-1.49, 5.43, 33.41], [-11.07, 0.21, 33.42], [-11.94, 5.3, 32.21], [-0.6, 0.34, 32.2]], "relaxed_positions_A": [[-6.29, 6.06, 6.69], [-8.39, 4.82, 8.07], [-6.3, 1.15, 8.08], [-8.4, 0.04, 9.62], [-6.3, 3.71, 10.14], [-6.3, 6.01, 11.69], [-8.4, 2.41, 11.6], [-6.31, 1.21, 13.37], [-4.2, 4.85, 13.37], [-8.41, 7.28, 15.09], [-6.31, 3.64, 15.09], [-8.41, 2.43, 16.8], [-6.31, 6.07, 16.8], [-6.31, 1.21, 18.52], [-4.2, 4.85, 18.52], [-6.31, 3.64, 20.23], [-8.41, 7.28, 20.23], [-8.41, 2.43, 21.95], [-6.31, 6.07, 21.95], [-8.41, 4.85, 23.67], [-6.31, 1.21, 23.67], [-6.3, 3.7, 25.37], [-8.4, 0.03, 25.41], [-6.31, 6.04, 26.87], [-8.41, 2.39, 27.35], [-8.48, 4.92, 28.83], [-6.31, 1.32, 28.95], [-6.32, 3.73, 30.18], [-2.09, 6.06, 6.69], [-4.19, 4.82, 8.07], [-2.1, 1.15, 8.08], [-4.2, 0.04, 9.62], [-2.1, 3.71, 10.14], [-2.1, 6.01, 11.69], [-4.2, 2.41, 11.6], [-2.1, 1.21, 13.37], [0.0, 4.85, 13.37], [-4.2, 7.28, 15.09], [-2.1, 3.64, 15.09], [-4.2, 2.43, 16.8], [-2.1, 6.07, 16.8], [-2.1, 1.21, 18.52], [0.0, 4.85, 18.52], [-2.1, 3.64, 20.23], [-4.2, 7.28, 20.23], [-4.2, 2.43, 21.95], [-2.1, 6.07, 21.95], [-4.2, 4.85, 23.67], [-2.1, 1.21, 23.67], [-2.1, 3.68, 25.35], [-4.21, 0.05, 25.43], [-2.1, 6.01, 26.88], [-4.18, 2.39, 27.38], [-4.11, 4.95, 28.91], [-2.09, 1.27, 28.91], [-2.04, 3.65, 30.2], [-10.49, 6.06, 6.69], [-12.6, 4.82, 8.07], [-10.5, 1.15, 8.08], [-12.6, 0.04, 9.62], [-10.5, 3.71, 10.14], [-10.51, 6.01, 11.69], [-12.61, 2.41, 11.6], [-10.51, 1.21, 13.37], [-8.41, 4.85, 13.37], [0.0, 7.28, 15.09], [-10.51, 3.64, 15.09], [0.0, 2.43, 16.8], [-10.51, 6.07, 16.8], [-10.51, 1.21, 18.52], [-8.41, 4.85, 18.52], [-10.51, 3.64, 20.23], [0.0, 7.28, 20.23], [0.0, 2.43, 21.95], [-10.51, 6.07, 21.95], [0.0, 4.85, 23.67], [-10.51, 1.21, 23.67], [-10.51, 3.67, 25.34], [-0.01, 0.03, 25.39], [-10.5, 6.02, 26.87], [-0.01, 2.38, 27.32], [-0.01, 4.91, 28.82], [-10.51, 1.22, 28.86], [-10.54, 3.63, 30.15], [-4.8, 2.74, 49.26], [-3.58, 0.38, 49.26], [-8.4, 0.34, 47.91], [-4.19, 1.56, 48.08], [-5.73, 0.57, 48.05], [-2.66, 2.55, 48.05], [-3.55, 0.46, 46.77], [-4.85, 2.66, 46.77], [-7.01, 0.23, 45.59], [-1.37, 2.91, 45.59], [-6.29, 2.78, 44.41], [-6.29, 6.43, 44.33], [-3.53, 2.92, 44.36], [-4.85, 0.22, 44.35], [-1.38, 2.91, 43.09], [-7.0, 0.22, 43.09], [-4.9, 2.66, 41.99], [-3.48, 0.49, 41.99], [-8.39, 0.36, 40.73], [-4.19, 1.57, 40.74], [-5.61, 0.46, 40.74], [-2.78, 2.69, 40.74], [-3.48, 0.49, 39.48], [-4.9, 2.65, 39.47], [-7.01, 0.23, 38.38], [-1.38, 2.92, 38.38], [-6.29, 2.78, 37.09], [-6.29, 6.43, 37.13], [-3.53, 2.93, 37.11], [-4.85, 0.22, 37.13], [-1.37, 2.92, 35.88], [-7.01, 0.23, 35.88], [-4.88, 2.63, 34.68], [-3.57, 0.41, 34.72], [-4.15, 5.17, 33.52], [-4.19, 1.51, 33.42], [-5.74, 0.54, 33.39], [-2.66, 2.49, 33.5], [-3.55, 0.32, 32.26], [-4.76, 2.69, 32.2], [-9.01, 5.17, 49.26], [-7.79, 2.81, 49.26], [-12.6, 2.77, 47.91], [-8.4, 3.99, 48.08], [-9.93, 2.99, 48.05], [-6.86, 4.98, 48.05], [-7.75, 2.89, 46.77], [-9.05, 5.09, 46.77], [-11.21, 2.66, 45.59], [-5.58, 5.34, 45.59], [-10.5, 5.21, 44.41], [-10.5, 1.57, 44.33], [-7.74, 5.35, 44.36], [-9.06, 2.65, 44.35], [-5.58, 5.34, 43.09], [-11.21, 2.65, 43.09], [-9.11, 5.08, 41.99], [-7.68, 2.92, 41.99], [-12.6, 2.78, 40.73], [-8.39, 4.0, 40.74], [-9.81, 2.88, 40.74], [-6.98, 5.12, 40.74], [-7.68, 2.91, 39.48], [-9.11, 5.08, 39.47], [-11.21, 2.66, 38.38], [-5.58, 5.34, 38.38], [-10.5, 5.21, 37.09], [-10.5, 1.57, 37.13], [-7.74, 5.35, 37.13], [-9.05, 2.65, 37.12], [-5.58, 5.34, 35.87], [-11.22, 2.66, 35.89], [-8.98, 5.12, 34.76], [-7.74, 2.86, 34.72], [-8.41, 0.34, 33.57], [-8.4, 3.99, 33.46], [-9.96, 3.06, 33.51], [-6.83, 4.91, 33.42], [-7.89, 2.78, 32.24], [-8.98, 5.2, 32.29], [-0.6, 0.31, 49.26], [-11.99, 5.23, 49.26], [-4.19, 5.2, 47.91], [-12.6, 6.41, 48.08], [-1.53, 5.42, 48.05], [-11.07, 0.13, 48.05], [-11.95, 5.32, 46.77], [-0.64, 0.23, 46.77], [-2.81, 5.09, 45.59], [-9.78, 0.49, 45.59], [-2.09, 0.36, 44.41], [-2.09, 4.0, 44.33], [-11.94, 0.49, 44.36], [-0.65, 5.08, 44.35], [-9.79, 0.49, 43.09], [-2.8, 5.08, 43.09], [-0.7, 0.23, 41.99], [-11.88, 5.34, 41.99], [-4.19, 5.21, 40.73], [-12.6, 6.43, 40.74], [-1.4, 5.31, 40.74], [-11.18, 0.26, 40.74], [-11.89, 5.34, 39.48], [-0.7, 0.22, 39.47], [-2.8, 5.08, 38.38], [-9.78, 0.49, 38.38], [-2.09, 0.36, 37.08], [-2.09, 4.0, 37.13], [-11.94, 0.49, 37.13], [-0.65, 5.08, 37.12], [-9.78, 0.48, 35.88], [-2.81, 5.08, 35.88], [-0.67, 0.29, 34.71], [-11.91, 5.39, 34.72], [-0.01, 2.82, 33.54], [-12.59, 6.48, 33.42], [-1.5, 5.45, 33.45], [-11.07, 0.22, 33.44], [-11.96, 5.31, 32.24], [-0.62, 0.36, 32.24]], "largest_force_eV_per_A": 0.134}, "notes_on_the_results": {"warnings": ["GeTe's bare levels, and so the dipole, are those of its partly filled plane, and may be far from a real surface's. So may the line-up, where the crystals hardly bond.", "In the slab of BaGeF₆, the elements' potentials have shifted from the bulk's by amounts that differ by 0.30 eV, and their mean places its edges."]}, "run_times": ["structure search with the learned potential PET-MAD and D3 (204 atoms): 699 s on 16 vCPUs (AMD EPYC).", "r²SCAN+rVV10 potentials and edges of a bulk crystal in our DFT code, 2 runs (2 to 8 atoms): 3 to 5 s each on 16 vCPUs (AMD EPYC).", "HSE06 band edges of a bulk crystal in our DFT code, 2 runs (2 to 8 atoms): 5 to 10 s each on 16 vCPUs (AMD EPYC, Intel Xeon).", "r²SCAN+rVV10 relaxation of a slab in our DFT code, 3 runs (84 to 204 atoms): 96 to 1,722 s each on 16 vCPUs (Intel Xeon).", "r²SCAN+rVV10 single point of a slab in our DFT code, 3 runs (84 to 204 atoms): 47 to 324 s each on 16 vCPUs (AMD EPYC, Intel Xeon)."]}